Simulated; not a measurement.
{"material": "amorphous Fe₅₉Mn₁₇Ta₁₆Mo₈", "family": "amorphous alloys with manganese", "design": {"base": "Fe", "second": "Ta", "second_percent": 16, "third": "Mn", "third_percent": 17, "fourth": "Mo", "fourth_percent": 8}, "nominal_atomic_percent": {"Fe": 59.0, "Mn": 17.0, "Mo": 8.0, "Ta": 16.0}, "method": "One cell of this glass, which learned potentials quenched from the melt and DFT then relaxed. One cell's values scatter about the glass's. So fast a quench leaves more disorder than a real glass has, and the composition may really crystallise or unmix. VASP then calculated the cells in r²SCAN at one k-point, with collinear spin from a ferromagnetic start. A cell counts as relaxed if no force is over 0.15 eV/Å. A learned potential proposes how the ions follow a strain, and directions in which it slides are pinned. That can leave one cell's modulus a fifth too high. The moduli are Voigt's averages, an upper bound. Neighbours are counted within the mean of their solid-angle shells, and their means are over the atoms. The mean bond length averages each kind of bond's median. The formation energy is from the elements' crystals and molecules, whose runs had their own cutoff and k-meshes, with no correction. Manganese's is antiferromagnetic γ-Mn, which r²SCAN put 0.12 eV per atom below the one collinear state that was tried of its real form, α-Mn.", "check_against_measurements": {"summary": "No magnetisation of this sort of alloy was compared with measurement. The spins were held collinear, and each calculation started from a ferromagnet. No other arrangement was tried, so this may not be even the calculation's own lowest state. A real alloy of this sort may be non-collinear, a spin glass or not ferromagnetic at all, so its magnetisation may be far lower, and its density and stiffness may differ with that.", "properties": {}}, "caution": "Some of these results are doubtful; see the notes after them.", "atoms_in_the_cell": {"Fe": 60, "Mn": 18, "Mo": 8, "Ta": 16}, "density_g_per_cm3": 9.724, "youngs_modulus_gpa": 160.994, "mean_coordination": 12.804, "mean_bond_length_angstrom": 2.682, "formation_energy_ev_per_atom": 0.175, "bulk_modulus_gpa": 162.977, "shear_modulus_gpa": 60.281, "failures": ["The run was lost."], "structure_from_the_learned_potential": {"cubic_cell_side_angstrom": 11.073, "positions_angstrom": {"Fe": [[4.882, 6.225, 7.97], [0.055, 4.65, 4.225], [10.653, 2.001, 4.486], [8.09, 0.036, 8.486], [4.479, 7.726, 1.102], [0.582, 1.804, 1.191], [1.523, 3.365, 5.653], [2.586, 5.919, 8.431], [1.653, 9.871, 9.756], [2.422, 0.227, 0.412], [2.105, 4.89, 10.645], [7.545, 8.688, 7.971], [5.447, 8.289, 6.968], [8.725, 10.403, 4.262], [0.975, 4.516, 1.887], [7.628, 2.09, 1.018], [5.86, 7.771, 3.052], [10.98, 10.355, 0.526], [7.544, 4.213, 2.484], [10.652, 9.209, 3.336], [3.873, 3.685, 8.806], [7.524, 6.627, 9.292], [4.744, 9.026, 4.852], [6.532, 10.026, 3.393], [2.52, 5.3, 4.043], [0.852, 7.037, 3.481], [0.6, 5.771, 6.609], [4.027, 9.831, 2.351], [9.113, 9.247, 6.288], [3.148, 4.811, 6.493], [6.368, 9.182, 1.011], [2.719, 6.178, 1.618], [0.536, 6.488, 0.647], [6.032, 4.185, 0.73], [7.861, 2.477, 9.654], [3.462, 3.875, 1.693], [11.011, 10.74, 5.269], [2.222, 9.399, 4.451], [6.449, 4.13, 4.637], [7.16, 8.255, 5.143], [2.186, 1.06, 5.077], [4.261, 10.743, 6.678], [9.459, 6.483, 10.605], [9.986, 0.645, 2.575], [8.321, 8.224, 2.919], [1.611, 2.783, 3.271], [0.678, 1.146, 9.798], [3.463, 7.538, 3.382], [6.134, 1.969, 5.625], [0.64, 1.359, 7.0], [3.464, 1.525, 2.116], [1.167, 8.0, 8.093], [5.595, 2.749, 2.597], [9.906, 2.099, 8.512], [7.776, 3.428, 6.889], [0.295, 8.368, 5.882], [9.763, 7.476, 8.009], [10.311, 3.513, 6.427], [0.402, 6.021, 9.322], [9.774, 3.112, 2.265]], "Mn": [[5.128, 5.451, 2.65], [4.347, 10.015, 10.777], [8.817, 4.1, 4.622], [3.528, 2.209, 6.727], [5.658, 8.002, 9.872], [5.312, 4.052, 6.694], [7.409, 6.153, 3.82], [3.626, 8.964, 8.37], [9.912, 8.243, 1.229], [2.293, 2.679, 10.848], [5.74, 10.164, 8.66], [5.768, 0.454, 1.688], [8.254, 4.511, 0.093], [6.712, 0.147, 10.565], [6.728, 10.562, 6.125], [5.044, 6.213, 5.133], [8.293, 10.456, 1.58], [11.01, 8.311, 10.183]], "Mo": [[1.918, 10.234, 6.947], [4.494, 5.569, 10.787], [8.433, 9.032, 10.334], [9.627, 6.789, 5.036], [3.971, 3.346, 4.396], [7.089, 6.708, 0.908], [1.722, 8.698, 1.535], [9.342, 0.822, 10.719]], "Ta": [[10.673, 3.739, 10.825], [2.64, 7.574, 10.301], [9.41, 4.814, 8.423], [6.443, 4.402, 9.067], [3.141, 0.852, 8.935], [4.924, 2.177, 10.906], [7.623, 1.565, 3.604], [8.922, 1.131, 6.333], [4.582, 0.513, 4.245], [1.425, 0.072, 2.871], [7.342, 6.076, 6.64], [10.458, 10.256, 8.324], [1.292, 3.527, 8.306], [2.824, 7.407, 6.087], [5.919, 1.63, 8.054], [9.643, 5.752, 2.209]]}}, "structure_relaxed_by_dft": {"cubic_cell_side_angstrom": 11.097, "positions_angstrom": {"Fe": [[4.888, 6.149, 7.934], [0.042, 4.677, 4.212], [10.769, 2.045, 4.4], [8.095, 0.313, 8.375], [4.438, 7.693, 1.151], [0.602, 1.787, 1.191], [1.52, 3.417, 5.622], [2.64, 6.028, 8.489], [1.68, 9.935, 9.809], [2.371, 0.271, 0.461], [1.966, 4.944, 10.695], [7.799, 8.906, 7.87], [5.633, 8.205, 7.059], [8.756, 10.536, 4.189], [0.893, 4.547, 1.904], [7.634, 2.081, 0.998], [5.846, 7.812, 3.103], [11.07, 10.446, 0.526], [7.502, 4.14, 2.469], [10.65, 9.107, 3.54], [3.931, 3.735, 8.839], [7.652, 6.803, 9.048], [4.746, 9.042, 4.958], [6.522, 10.067, 3.512], [2.516, 5.33, 4.113], [0.894, 7.054, 3.597], [0.756, 5.825, 6.545], [4.073, 9.755, 2.49], [9.222, 9.249, 6.052], [3.176, 4.826, 6.551], [6.369, 9.129, 0.99], [2.618, 6.203, 1.698], [0.401, 6.531, 0.686], [6.047, 4.165, 0.724], [7.907, 2.486, 9.655], [3.35, 3.887, 1.67], [0.019, 10.779, 5.272], [2.217, 9.444, 4.476], [6.368, 4.075, 4.614], [7.15, 8.216, 5.218], [2.163, 1.105, 4.957], [4.26, 10.706, 6.652], [9.447, 6.496, 10.588], [10.047, 0.673, 2.557], [8.292, 8.305, 3.155], [1.655, 2.834, 3.236], [0.696, 1.084, 9.637], [3.438, 7.541, 3.477], [6.237, 1.957, 5.601], [0.638, 1.454, 6.914], [3.44, 1.526, 2.143], [1.188, 8.085, 8.11], [5.466, 2.755, 2.553], [9.975, 2.165, 8.452], [7.838, 3.182, 7.12], [0.381, 8.417, 5.893], [9.877, 7.495, 7.895], [10.365, 3.581, 6.439], [0.383, 6.057, 9.246], [9.843, 3.136, 2.26]], "Mn": [[5.035, 5.473, 2.69], [4.244, 9.948, 10.888], [8.77, 3.892, 4.644], [3.46, 2.16, 6.765], [5.537, 7.795, 9.896], [5.439, 3.994, 6.821], [7.443, 6.107, 3.87], [3.616, 8.869, 8.398], [9.774, 8.325, 1.284], [2.346, 2.636, 10.774], [5.761, 10.164, 8.639], [5.695, 0.4, 1.674], [8.356, 4.409, 0.11], [6.873, 0.2, 10.562], [6.755, 10.59, 6.114], [5.056, 6.258, 5.197], [8.227, 10.558, 1.574], [10.907, 8.382, 10.169]], "Mo": [[1.889, 10.41, 7.098], [4.407, 5.517, 10.889], [8.44, 9.126, 10.284], [9.652, 6.633, 5.189], [4.007, 3.407, 4.486], [7.1, 6.602, 0.952], [1.78, 8.806, 1.507], [9.463, 0.927, 10.731]], "Ta": [[10.753, 3.699, 10.772], [2.514, 7.595, 10.422], [9.436, 4.837, 8.42], [6.468, 4.499, 9.202], [3.254, 0.772, 9.013], [4.965, 2.155, 10.904], [7.571, 1.573, 3.5], [9.101, 1.13, 6.181], [4.567, 0.517, 4.263], [1.384, 0.02, 2.875], [7.402, 5.93, 6.596], [10.465, 10.288, 8.274], [1.335, 3.583, 8.291], [2.884, 7.501, 6.143], [5.833, 1.679, 8.093], [9.57, 5.781, 2.311]]}}, "notes_on_the_results": {"known_limit": "This method's moduli of metallic glasses are probably too high for r²SCAN, because DFT's stresses are taken along the ions' moves that a learned potential proposes. "}, "run_times": ["melt and quench on the learned potential PET-OMat-S 1.0 (with VASP's single points, to correct its pressure), 4 runs (98 to 102 atoms): 2,682 to 3,798 s each on 16 vCPUs (AMD EPYC, Intel Xeon).", "r²SCAN relaxation in VASP, 4 runs (98 to 102 atoms): 3,800 to 21,439 s each on 16 vCPUs (AMD EPYC, Intel Xeon).", "r²SCAN elastic constants in VASP, 3 runs (98 to 102 atoms): 6,219 to 11,187 s each on 16 vCPUs (AMD EPYC).", "r²SCAN elastic constants in VASP, with no result: 658 s on 16 vCPUs (AMD EPYC).", "a step, with no result as it stopped with an error, 8 runs: 466 to 1,078 s each on 16 vCPUs (AMD EPYC, Intel Xeon)."]}